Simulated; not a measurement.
{"series": "Selective deposition: SiH(NMe₂)₃ [tris(dimethylamino)silane] on a layer of each inhibitor on bare Ru(0001)", "what_changes": "the inhibitor", "about": "These values are gathered from the members' own records, and the series may have further members that aren't given here. A pair of members is compared in the methods that have both. The methods disagree on it if two put it in opposite orders, each by more than any stated margin, and it's otherwise too close to tell if one is within that margin. Signs are counted likewise. A percentage is null where the mean size is within the margin. Agreement between methods doesn't show that they're right.", "quantities": [{"quantity": "the whole precursor's adsorption energy on the full layer, in eV", "methods_and_checks": ["Plane-wave PAW DFT on slabs in the DFT code. Learned potentials proposed the structures, r²SCAN+rVV10 converged them, and any other method is a single point on those. Energies have no zero-point terms. Each member has the fastest of its searched reactions, by transition-state theory at 250 °C and 10 Pa, so the sort can change along the series. A product can fall back until its by-product leaves, or until a further step uses it up, which is assumed to take a second. An H atom that splits off an arriving molecule on a metal is assumed not to return. The layer is one packing in a small periodic cell, on an ideal slab, and a missing molecule repeats in every cell. A real layer has a range of gaps, and boundaries and dirt, and can spread aside to make room. A co-reactant can also change it, as by hydrolysing a silane's remaining ligands. So these numbers don't say whether a real film grows. No barrier in a layer has been checked against a measurement. Forty cases on layers were searched again, from another seed and with twice the effort. In r²SCAN+rVV10, 76 bound states moved by 0.06 eV on average (5% of the binding), and three were lower by 0.2 to 0.9 eV. 126 reactions' tops moved by 0.15 eV (13% of their mean distance from the gas's level): 12 were lower by 0.2 to 1.3 eV, and 14 higher by 0.2 to 1.0. So the fastest rate at 250 °C moved over a hundredfold on 17 of 75 faces. Both searches share their potentials and their rules for sites, and can miss the same path. These are calculated steps on ideal slabs, and no forecast of whether or where a film grows, even where the methods agree. A rule that we built on such steps called 22 of 50 published cases of selective deposition rightly (44%), where always saying “no selectivity” gets 25."], "members": [{"member": "BuSH [butanethiol]", "r²SCAN+rVV10": -0.54, "rev-vdW-DF2": -0.46, "optB88-vdW": -0.72}, {"member": "SiMe₃(NMe₂) [(dimethylamino)trimethylsilane]", "r²SCAN+rVV10": -0.58, "rev-vdW-DF2": -0.51, "optB88-vdW": -0.71}, {"member": "aniline", "r²SCAN+rVV10": -0.98, "rev-vdW-DF2": -0.79, "optB88-vdW": -1.05}], "agreement": {"margin": 0.1, "all methods": {"on_each_member's_sign": {"agree": 3, "disagree": 0}, "on_each_pair's_order": {"agree": 2, "disagree": 0, "too_close_to_tell": 1}}, "rev-vdW-DF2 against r²SCAN+rVV10": {"on_each_member's_sign": {"agree": 3, "disagree": 0}, "on_each_pair's_order": {"agree": 2, "disagree": 0, "too_close_to_tell": 1}, "mean_difference": 0.113, "mean_absolute_difference_as_percent_of_the_mean_size": 16.2, "mean_absolute_difference_in_changes_between_members_as_percent_of_their_mean_size": 27.3}, "optB88-vdW against r²SCAN+rVV10": {"on_each_member's_sign": {"agree": 3, "disagree": 0}, "on_each_pair's_order": {"agree": 2, "disagree": 0, "too_close_to_tell": 1}, "mean_difference": -0.127, "mean_absolute_difference_as_percent_of_the_mean_size": 18.1, "mean_absolute_difference_in_changes_between_members_as_percent_of_their_mean_size": 25.0}}}, {"quantity": "the energy of the fastest reaction's top on the full layer, from the reactants, in eV", "methods_and_checks": ["Plane-wave PAW DFT on slabs in the DFT code. Learned potentials proposed the structures, r²SCAN+rVV10 converged them, and any other method is a single point on those. Energies have no zero-point terms. Each member has the fastest of its searched reactions, by transition-state theory at 250 °C and 10 Pa, so the sort can change along the series. A product can fall back until its by-product leaves, or until a further step uses it up, which is assumed to take a second. An H atom that splits off an arriving molecule on a metal is assumed not to return. The layer is one packing in a small periodic cell, on an ideal slab, and a missing molecule repeats in every cell. A real layer has a range of gaps, and boundaries and dirt, and can spread aside to make room. A co-reactant can also change it, as by hydrolysing a silane's remaining ligands. So these numbers don't say whether a real film grows. No barrier in a layer has been checked against a measurement. Forty cases on layers were searched again, from another seed and with twice the effort. In r²SCAN+rVV10, 76 bound states moved by 0.06 eV on average (5% of the binding), and three were lower by 0.2 to 0.9 eV. 126 reactions' tops moved by 0.15 eV (13% of their mean distance from the gas's level): 12 were lower by 0.2 to 1.3 eV, and 14 higher by 0.2 to 1.0. So the fastest rate at 250 °C moved over a hundredfold on 17 of 75 faces. Both searches share their potentials and their rules for sites, and can miss the same path. These are calculated steps on ideal slabs, and no forecast of whether or where a film grows, even where the methods agree. A rule that we built on such steps called 22 of 50 published cases of selective deposition rightly (44%), where always saying “no selectivity” gets 25."], "members": [{"member": "BuSH [butanethiol]", "note": "SiH(NMe₂)₃ → Si(NMe₂)₃* + H*. Its top is a constrained structure, and no saddle. Somewhere on its path inhibitors have moved across the face, with no barrier calculated for that.", "r²SCAN+rVV10": 5.29, "rev-vdW-DF2": 5.74, "optB88-vdW": 5.38}, {"member": "SiMe₃(NMe₂) [(dimethylamino)trimethylsilane]", "note": "SiH(NMe₂)₃ → Si(NMe₂)₃* + H*. Its top is a constrained structure, and no saddle. Somewhere on its path inhibitors have moved across the face, with no barrier calculated for that.", "r²SCAN+rVV10": 0.21, "rev-vdW-DF2": 0.3, "optB88-vdW": -0.22}, {"member": "aniline", "note": "SiH(NMe₂)₃ → Si(NMe₂)₃* + H*. Its top is a constrained structure, and no saddle.", "r²SCAN+rVV10": -0.79, "rev-vdW-DF2": -0.42, "optB88-vdW": -0.54}], "agreement": {"margin": 0.1, "all methods": {"on_each_member's_sign": {"agree": 2, "disagree": 1}, "on_each_pair's_order": {"agree": 3, "disagree": 0}}, "rev-vdW-DF2 against r²SCAN+rVV10": {"on_each_member's_sign": {"agree": 3, "disagree": 0}, "on_each_pair's_order": {"agree": 3, "disagree": 0}, "mean_difference": 0.303, "mean_absolute_difference_as_percent_of_the_mean_size": 14.5, "mean_absolute_difference_in_changes_between_members_as_percent_of_their_mean_size": 5.9}, "optB88-vdW against r²SCAN+rVV10": {"on_each_member's_sign": {"agree": 2, "disagree": 1}, "on_each_pair's_order": {"agree": 3, "disagree": 0}, "mean_difference": -0.03, "mean_absolute_difference_as_percent_of_the_mean_size": 12.2, "mean_absolute_difference_in_changes_between_members_as_percent_of_their_mean_size": 11.2}}}, {"quantity": "the whole precursor's adsorption energy on the layer with one molecule missing, in eV", "methods_and_checks": ["Plane-wave PAW DFT on slabs in the DFT code. Learned potentials proposed the structures, r²SCAN+rVV10 converged them, and any other method is a single point on those. Energies have no zero-point terms. Each member has the fastest of its searched reactions, by transition-state theory at 250 °C and 10 Pa, so the sort can change along the series. A product can fall back until its by-product leaves, or until a further step uses it up, which is assumed to take a second. An H atom that splits off an arriving molecule on a metal is assumed not to return. The layer is one packing in a small periodic cell, on an ideal slab, and a missing molecule repeats in every cell. A real layer has a range of gaps, and boundaries and dirt, and can spread aside to make room. A co-reactant can also change it, as by hydrolysing a silane's remaining ligands. So these numbers don't say whether a real film grows. No barrier in a layer has been checked against a measurement. Forty cases on layers were searched again, from another seed and with twice the effort. In r²SCAN+rVV10, 76 bound states moved by 0.06 eV on average (5% of the binding), and three were lower by 0.2 to 0.9 eV. 126 reactions' tops moved by 0.15 eV (13% of their mean distance from the gas's level): 12 were lower by 0.2 to 1.3 eV, and 14 higher by 0.2 to 1.0. So the fastest rate at 250 °C moved over a hundredfold on 17 of 75 faces. Both searches share their potentials and their rules for sites, and can miss the same path. These are calculated steps on ideal slabs, and no forecast of whether or where a film grows, even where the methods agree. A rule that we built on such steps called 22 of 50 published cases of selective deposition rightly (44%), where always saying “no selectivity” gets 25."], "members": [{"member": "BuSH [butanethiol]", "r²SCAN+rVV10": -0.6, "rev-vdW-DF2": -0.53, "optB88-vdW": -0.82}, {"member": "SiMe₃(NMe₂) [(dimethylamino)trimethylsilane]", "r²SCAN+rVV10": -1.61, "rev-vdW-DF2": -1.29, "optB88-vdW": -1.55}, {"member": "aniline", "r²SCAN+rVV10": -1.41, "rev-vdW-DF2": -1.09, "optB88-vdW": -1.29}], "agreement": {"margin": 0.1, "all methods": {"on_each_member's_sign": {"agree": 3, "disagree": 0}, "on_each_pair's_order": {"agree": 3, "disagree": 0}}, "rev-vdW-DF2 against r²SCAN+rVV10": {"on_each_member's_sign": {"agree": 3, "disagree": 0}, "on_each_pair's_order": {"agree": 3, "disagree": 0}, "mean_difference": 0.237, "mean_absolute_difference_as_percent_of_the_mean_size": 19.6, "mean_absolute_difference_in_changes_between_members_as_percent_of_their_mean_size": 24.8}, "optB88-vdW against r²SCAN+rVV10": {"on_each_member's_sign": {"agree": 3, "disagree": 0}, "on_each_pair's_order": {"agree": 3, "disagree": 0}, "mean_difference": -0.0133, "mean_absolute_difference_as_percent_of_the_mean_size": 11.0, "mean_absolute_difference_in_changes_between_members_as_percent_of_their_mean_size": 33.7}}}]}